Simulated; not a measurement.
{"what": "One Ar atom of 25 eV hits chlorinated monoclinic HfO₂(-111), with 2.3 terminal Cl and 6.9 bridging Cl per nm², along the normal, as an ion from a plasma would", "aimed_at": "a point 0.1 Å from the middle of the widest gap between the top atoms", "series": "Other records change one of the energy, the projectile, the angle, the aim and the surface.", "method": "Born–Oppenheimer dynamics on r²SCAN forces from plane-wave PAW DFT in VASP, at a cutoff of 400 eV, with the PAW files Cl_h, Hf_sv_GW, O_GW_new and Ar_GW, the Γ point, Gaussian smearing of 0.08 eV and no dipole correction. Our script moved the atoms by velocity Verlet, with a varying time step. The slab was relaxed in r²SCAN, to forces of 0.04 eV/Å, and starts at rest, with no thermal or zero-point motion. The Ar arrives as a neutral atom with 25 eV far from the surface, and stands for an ion that has been neutralised on its way in. The atoms at the slab's back are on weak springs, with friction and a mass of at least 16 daltons, so that they take up the shock as a deep solid would. Atoms over 6.5 Å to the side of the first contact have a weaker friction, which takes up what would have spread sideways, unless the projectile has touched them or they're off their sites. Spin-polarised states are tried as atoms come loose. They're also tried every 70 steps while a bond is broken. From 342 fs on, up to 32 more trials come every four steps while a recoil of B, C, N, O, S, Se, Mo or W that has been torn from its bonds has no moment, or has come back with a high spin (when a lower one is tried), and up to 20 of them every ten steps while a bond is broken and there's no spin. A torn recoil counts as loose. If a trial's state is lower, and the atom or group that gains the moment is loose, that gets the difference back as motion, having been pulled back by too high a state. Otherwise the difference is lost. Whatever comes clear of the slab is taken out of the cell, and its energy is corrected for the rest of its way by calculating it and the slab apart. The run ends 60 fs after the last atom had 1 eV or was on its way out, or at a limit of time or steps. It goes on for up to 510 fs after the hardest collision while a halogen, or a projectile heavier than He, is driven in and most of the energy is potential, since it may then rebound. This one first stopped at 342 fs, and was continued in case a displaced atom had been slow only at its turning point. If a bond has changed, an atom other than H is over 2 Å from its place, or the slab has gained or lost an atom, it's then relaxed with its back held, which is a sudden quench.", "surface": "The slab was cut from the bulk crystal, with 3 trilayers, of which the lowest is held. Some of the top layer's O were each exchanged for two Cl, at places that were sought with the learned potential PET-MAD and ranked in r²SCAN+rVV10. Its back has the same ending, which is held too. Its Cl are crowded, as close as about 3 Å, so taking one off also releases strain. For this impact it was repeated sideways, to 2 times the area. The cell is Hf₇₂Cl₄₈O₁₂₀, over 262 Å², and 11.3 Å thick. Here only 84 atoms count as its back, and the rest are free.", "known_errors": "This is one trajectory, and no yield or mean. The first collision changes smoothly with the aim and the energy, but what leaves and what damage stays can change wholly with a shift of a few tenths of an Å, as a real surface's vibrations would bring. The surface is undamaged, where one under a plasma is soon disordered. The electrons stay in their ground state, so an ion's neutralisation energy and any heating of the electrons are left out. Along the part of its path that lies no more than 1 Å outside the slab, Lindhard and Scharff's formula puts the projectile's loss to them at 2.1 eV (8% of its energy), which is only a rough guide for so slow an atom, and ignores the slab's gap, which should lessen it. The usual cells' sizes and frictions were tested with the learned potential NEP89 and a ZBL repulsion, on 780 impacts of Ar at 25 to 75 eV on 13 surfaces, against cells of about 800 to 1,500 atoms, which for the amorphous ones were wider but no deeper. The projectile's fate was the same in 97%, and the energy that it kept differed by a mean 0.4% of the impact's. Where either cell lost an atom off its top, both lost as many in about 70%. The counts of broken bonds differed by 28% of their mean. This sort of impact hasn't been checked against measurements.", "doubts": ["Some of these results are doubtful; see the notes after them."], "depths": "Depths count down from the host's top, which is the highest atom of its own elements in the slab at rest, outside any loose molecule, and are negative above that. Bonds are judged by distance.", "first_atoms_near_the_line_of_flight_in_r²SCAN": [{"atom": "O", "depth_Å": 0.63, "off_the_line_by_Å": 0.14, "bonded_to": "3 Hf", "its_shortest_bond_Å": 2.07, "Bader_charge_e": -1.31}, {"atom": "Hf", "depth_Å": 0.15, "off_the_line_by_Å": 1.89, "bonded_to": "2 Cl and 5 O", "its_shortest_bond_Å": 1.98, "Bader_charge_e": 2.58}, {"atom": "O", "depth_Å": 2.65, "off_the_line_by_Å": 1.98, "bonded_to": "4 Hf", "its_shortest_bond_Å": 2.12, "Bader_charge_e": -1.35}, {"atom": "O", "depth_Å": 4.2, "off_the_line_by_Å": 0.31, "bonded_to": "4 Hf", "its_shortest_bond_Å": 2.13, "Bader_charge_e": -1.34}], "the_trajectory_in_r²SCAN": {"fs": 555, "steps": 213, "the_projectile's_greatest_depth_Å": -0.28, "its_closest_approaches_Å": {"Cl": 2.29, "Hf": 2.0, "O": 1.74}, "what_came_clear": [{"what": "Ar", "through": "the top", "clear_after_fs": 264, "kinetic_energy_far_away_eV": 2.24, "degrees_from_the_normal": 9, "turned_by_degrees": 171, "cost_of_the_rest_of_its_way_when_taken_out_eV": 0.02}], "greatest_kinetic_energy_of_one_of_the_slab's_atoms_eV": {"O": {"in_the_trajectory": 7.75, "from_a_head-on_collision_of_two_free_atoms": 20.42}, "Hf": {"in_the_trajectory": 1.84, "from_a_head-on_collision_of_two_free_atoms": 14.94}, "Cl": {"in_the_trajectory": 1.26, "from_a_head-on_collision_of_two_free_atoms": 24.91}}, "where_the_energy_is_at_the_end_eV": {"the_motion_of_all_that_left": 2.24, "the_motion_of_all_that_stayed": 5.67, "potential_energy": 8.29, "taken_up_by_friction": 9.54, "lost_by_the_total's_error": -0.74}, "some_steps": {"columns": ["fs", "the projectile's depth, Å", "its kinetic energy, eV", "its nearest atom, Å", "the slab's kinetic energy, eV", "the potential energy, eV"], "rows": [[1.2, -4.82, 25.02, "Cl 3.69", 0.0, -0.02], [7.1, -4.17, 24.96, "Cl 3.25", 0.0, 0.04], [13.0, -3.52, 24.54, "Cl 2.90", 0.0, 0.47], [19.1, -2.87, 23.09, "Cl 2.60", 0.04, 1.88], [25.4, -2.22, 20.33, "Cl 2.36", 0.29, 4.41], [32.1, -1.58, 16.94, "O 2.23", 1.17, 6.91], [39.9, -0.95, 9.56, "O 1.76", 3.87, 11.61], [41.8, -0.83, 7.17, "O 1.74", 5.37, 12.51], [86.1, -0.45, 0.71, "Hf 2.33", 11.13, 12.9], [158.7, -2.22, 1.86, "Cl 2.95", 7.45, 14.08], [221.7, -4.17, 2.24, "Cl 3.44", 8.81, 11.05], [263.7, -5.54, 2.26, "Cl 4.13", 8.95, 10.19], [305.7, null, null, null, 6.72, 11.54], [515.7, null, null, null, 6.42, 8.14]]}}, "the_hardest_collision": {"about": "The step with the greatest force on the projectile, before anything had left. Its potential energy counts from the slab at rest and the projectile far away, and is a single point in each method on r²SCAN's structures.", "fs": 41.8, "depth_Å": -0.83, "nearest_atom": "O", "distance_Å": 1.74, "r²SCAN_force_eV_per_Å": 20.7, "the_projectile's_kinetic_energy_eV": 7.17, "potential_energy_eV": {"r²SCAN": 12.51, "r²SCAN+rVV10": 12.24, "PBEsol": 11.47, "RPBE": 13.35}, "the_methods'_spread": "1.88 eV, which is 8% of the impact's energy"}, "afterwards": {"about": "The slab was relaxed in r²SCAN to forces of 0.05 eV/Å, which can leave a few tenths of an eV of strain. The lasting energy is that of this slab, and of each atom or group that was taken out, relaxed and at rest, over the untouched slab's and the free projectile's. The other methods' are single points on r²SCAN's structures.", "lasting_energy_eV (negative is downhill)": {"r²SCAN": 2.25, "r²SCAN+rVV10": 2.32, "PBEsol": 2.05, "RPBE": 1.95}, "methods_on_its_sign": "they agree", "starting_places_with_no_like_atom_within_1_Å": "3 Cl and 2 O", "the_furthest_moves_of_over_1_Å": ["O from 0.12 0.06 -0.63 to -0.19 2.67 -1.52", "O from -0.20 2.91 -1.53 to -0.05 4.95 -0.14", "Cl from 0.29 5.14 1.11 to 1.85 6.31 1.79", "Cl from -4.01 -4.13 1.67 to -2.33 -3.66 2.61", "Cl from 3.72 3.65 2.14 to 2.84 2.97 1.57", "O from 2.51 -0.09 -1.42 to 1.44 0.04 -1.35"]}, "starting_structure": {"about": "36 atoms at and beneath the first contact, relaxed in r²SCAN. All places are in Cartesian Å, with x and y from the aim, and z from the host's top. The line of flight crosses x = y = 0 at z = -0.02.", "cell": [[6.925, 11.033, 0.0], [-16.815, 11.033, 0.0], [0.0, 0.0, 25.3]], "r²SCAN_gap_on_these_k-points_eV": 3.57, "atoms": ["Cl -2.55 -0.02 2.14", "Cl 3.07 -3.69 2.15", "Cl 2.25 -0.44 1.66", "Cl -3.35 3.24 1.66", "Cl 0.25 2.17 1.45", "Cl -0.36 -2.22 1.10", "O -2.90 -2.06 0.00", "O 3.38 1.61 -0.01", "Hf 4.17 -0.24 -0.01", "Hf -1.43 3.44 -0.02", "Hf -2.10 -3.92 -0.02", "Hf -1.86 -0.32 -0.15", "O -2.23 1.62 -0.34", "O 3.36 -2.06 -0.34", "Hf 1.38 -1.65 -0.59", "Hf -4.21 2.02 -0.59", "O 0.12 0.06 -0.63", "Hf 1.47 1.67 -0.75", "O -3.96 -0.01 -1.00", "O 2.30 3.67 -1.00", "O 1.61 -3.68 -1.01", "O 2.51 -0.09 -1.42", "O -3.10 3.58 -1.42", "O -0.20 2.91 -1.53", "O -0.87 -4.46 -1.53", "O -1.84 -0.84 -2.28", "O 0.88 -1.78 -2.65", "O 1.66 1.81 -2.88", "Hf -3.52 0.05 -3.18", "Hf 2.07 -3.63 -3.19", "O -2.29 1.68 -3.35", "O 3.32 -2.00 -3.35", "Hf 2.17 -0.22 -3.51", "Hf -0.36 2.31 -3.56", "Hf -0.92 -1.65 -3.90", "O 0.14 0.27 -4.20"]}, "notes_on_the_results": {"doubts": ["The total energy rose by up to 0.74 eV (3% of the impact's energy)."]}, "run_times": ["r²SCAN relaxation in VASP, 2 runs (240 atoms): 2,219 to 4,920 s each on 32 vCPUs (AMD EPYC).", "single points of a free atom or molecule in VASP, in several spin states (r²SCAN) (1 atoms): 32 s on 16 vCPUs (AMD EPYC).", "a leg of a r²SCAN trajectory in VASP, 13 runs (241 atoms): 4,946 to 8,952 s each on 32 vCPUs (AMD EPYC, Intel Xeon).", "r²SCAN relaxation in VASP, after an impact, 2 runs (240 atoms): 11,594 to 14,096 s each on 32 vCPUs (AMD EPYC, Intel Xeon).", "single points in VASP (r²SCAN, r²SCAN+rVV10, PBEsol, RPBE), 3 runs (240 to 241 atoms): 1,793 to 1,848 s each on 32 vCPUs (AMD EPYC, Intel Xeon).", "single points of a free atom or molecule in VASP, in several spin states (r²SCAN, r²SCAN+rVV10, PBEsol, RPBE) (1 atoms): 54 s on 16 vCPUs (AMD EPYC).", "r²SCAN single point in VASP, with Bader's charges by critic2 (240 atoms): 715 s on 32 vCPUs (AMD EPYC)."]}